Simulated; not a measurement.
{"material": "P6₃/mmc MgMoN₂(0001) on R-3m Sr₃V₂O₈(0001)", "family": "junctions of semiconductors and insulators", "design": {"substrate": "Sr3V2O8", "film": "MgMoN2", "fit": 1}, "method": "One abrupt interface between two stoichiometric slabs in vacuum, at 0 K, with the film strained to the substrate. Indices are on the axes of each space group's standard setting. Each crystal was relaxed beforehand in r²SCAN+rVV10 in VASP. The learned potential PET-MAD ranked its faces and endings, and with D3 chose the arrangement, and but for magnetic metals and some other magnets set the film's thinning and inner displacements and each slab's far face, which DFT holds as they are. r²SCAN+rVV10 in our DFT code (PAW, 480 eV, dipole correction) relaxed up to 6 Å on each side of the interface, and the same atoms of each slab alone, for up to three pairs of endings. The values are those of the pair with the highest work of separation less the cost of its two cuts, which is the potential's less what the bare slabs gain in DFT. Band edges are those of the unstrained bulk crystals in HSE06, plus any spin–orbit shift from r²SCAN in VASP, lined up by the atoms' potentials in each slab's middle, and followed to the interface along any field there.", "check_against_measurements": {"summary": "The valence offsets were compared with published measurements on 103 pairs, whatever face was measured, and the conduction offsets on 40, many of them derived from measured gaps. They were 0.91 and 0.93 eV off (root mean square). Half of the valence offsets were within 0.38 eV, but 19 missed by over 1 eV, and the worst by 3.9 eV. Sorted afterwards, those with a face that is said to be made neutral by a partly filled plane, or with a warning of a field, did no better than predicting no change, and those with a gap of over 6 eV were about 1.2 eV off. The work and the dipole are unchecked. About a fifth of the library was added after this comparison: most of its magnets, ordered alloys and semimetals, every crystal of over 24 atoms, and those with Pr, Nd or a noble gas.", "properties": {"valence offset": {"bar": "missed, with a mean error in a change of 0.92 eV, against a bar of 0.35 and 1.76 for predicting no change", "least_change_taken_as_resolved": "0.95 eV"}, "conduction offset": {"bar": "missed, with a mean error in a change of 0.70 eV, against a bar of 0.35 and 1.42 for predicting no change", "least_change_taken_as_resolved": "0.95 eV"}}}, "known_limit": "Our DFT code often warns that a k-mesh, which is shifted off Γ, lacks the crystal's symmetry. For 107 bulk crystals with that warning, the HSE06 gaps were within 0.1 eV of VASP's. Its effect on the slabs is untested.", "warnings": ["Nothing tests how far the two crystals would react in time, or whether this interface could be grown. Other faces, endings or oxygen contents can give very different values."], "caution": "Some of these results are doubtful; see the notes after them.", "substrate": {"formula": "Sr3V2O8", "space_group": "R-3m", "lattice_lengths_A": [5.579, 5.579, 20.135], "face": "(0001)", "cells_in_the_ending": 1, "outer_planes_before_relaxing": "Sr, O₃ at 0.6 Å, V at 1.2 Å, SrO at 2.5 Å", "on_the_relaxed_bare_face": "each element's outermost atom lies at a depth of 0.0 Å for Sr, 0.2 Å for O and 1.0 Å for V", "hse06_gap_eV": 5.23, "r2scan_rvv10_gap_without_spin_orbit_coupling_eV": 4.06, "spin_orbit_coupling_included": true, "bare_ionisation_energy_eV": 5.38, "bare_electron_affinity_eV": 0.14}, "film": {"formula": "MgMoN2", "space_group": "P6_3/mmc", "lattice_lengths_A": [2.906, 2.906, 10.504], "face": "(0001)", "cells_in_the_ending": 2, "outer_planes_before_relaxing": "Mg, N₂ at 1.3 Å, Mo₂ at 2.6 Å", "on_the_relaxed_bare_face": "each element's outermost atom lies at a depth of 0.0 Å for Mg, 1.3 Å for N and 2.6 Å for Mo", "note": "The lattice lengths are the unstrained crystal's, and the bare levels the strained film's.", "hse06_gap_eV": 1.28, "r2scan_rvv10_gap_without_spin_orbit_coupling_eV": 0.87, "spin_orbit_coupling_included": true, "bare_ionisation_energy_eV": 2.92, "bare_electron_affinity_eV": 1.64}, "fit": "4 cells of MgMoN₂(0001) on 1 of Sr₃V₂O₈(0001), with [2-1-10] along [1-210], in 27.0 Å² and 119 atoms; the film is strained by −4.0% and −4.0% in the plane and +1.7% along its normal", "values": {"valence_offset_eV": 5.12, "conduction_offset_eV": 1.17, "work_of_separation_J_per_m2": 2.26, "shortest_distance_across_A": 2.08, "interface_dipole_eV": 2.67, "alignment": "staggered (type II), with the lower conduction edge in Sr₃V₂O₈ and the higher valence edge in MgMoN₂"}, "standard_errors": {"valence_offset_eV": 0.2, "conduction_offset_eV": 0.2, "interface_dipole_eV": 0.2}, "definitions": {"valence_offset_eV": "The film's valence edge less the substrate's.", "conduction_offset_eV": "The film's conduction edge less the substrate's.", "work_of_separation_J_per_m2": "The energy to part the interface into two relaxed slabs, with the film still strained.", "shortest_distance_across_A": "The shortest distance between an atom of the substrate and one of the film.", "interface_dipole_eV": "How far joining raises the film's levels against the substrate's, from where a common vacuum level puts them.", "standard_errors": "Rough allowances for tied endings, a field in a slab, charge in r²SCAN's bands or a semimetal's gap on the k-mesh. They aren't statistical, and leave out the method's own error."}, "search": ["the learned potential PET-MAD, with D3's dispersion, relaxed 32 placings, and has a work of separation of 2.69 J/m² for this one", "Sr₃V₂O₈ ends, before relaxing and in one cell of its face, in Sr, O₃ at 0.6 Å, V at 1.2 Å, SrO at 2.5 Å", "MgMoN₂(0001) is made neutral by a partly filled outer plane, and ends, before relaxing and in 2 cells of its face, in Mg, N₂ at 1.3 Å, Mo₂ at 2.6 Å"], "other_endings": [], "bonding": "shortest distance across 2.08 Å (Mg–O, the film's atom first); contacts within 1.17 times their covalent radii and 0.7 Å of both atoms' shortest: Mg–O 18.6 per nm² at 2.08–2.14 Å, N–Sr 11.1 per nm² at 2.40–2.94 Å, Mg–V 3.7 per nm² at 2.66 Å, Mg–Sr 3.7 per nm² at 2.78 Å", "structure": {"cell_A": [[5.579, 0.0, 0.0], [-2.789, 4.831, 0.0], [0.0, 0.0, 60.48]], "symbols": "Sr O O O V O Sr O V O O O Sr Sr O O O V O Sr O V O O O Sr Sr O O O V O Sr O V O O O Sr Mg N N Mo Mo N N Mg Mg N N Mo Mo N N Mg Mg N N Mo Mo N N Mg Mg N N Mo Mo N N Mg Mg N N Mo Mo N N Mg Mg N N Mo Mo N N Mg Mg N N Mo Mo N N Mg Mg N N Mo Mo N N Mg Mg N N Mo Mo N N Mg Mg N N Mo Mo N N Mg", "substrate_atoms": 39, "positions_from_the_learned_potential_A": [[5.48, 0.01, 7.19], [4.23, 2.18, 7.62], [1.51, 2.73, 7.82], [2.42, 0.12, 7.44], [2.74, 1.61, 8.21], [-2.6, 4.67, 9.47], [-0.16, 3.41, 9.61], [2.88, 1.29, 9.88], [5.57, 0.0, 11.15], [1.4, 3.99, 11.68], [-1.42, 4.08, 11.82], [-0.07, 1.63, 11.65], [2.79, 1.61, 12.29], [0.0, 3.22, 13.71], [1.4, 0.81, 14.31], [4.18, 0.81, 14.31], [2.79, 3.22, 14.31], [2.79, 4.83, 14.89], [-0.0, 3.22, 16.12], [2.79, 1.61, 16.36], [2.79, 4.83, 16.59], [-0.0, 3.22, 17.82], [4.18, 2.42, 18.4], [1.4, 2.42, 18.4], [2.79, 0.0, 18.4], [2.79, 4.83, 19.0], [2.79, 1.61, 20.42], [1.38, 4.05, 21.18], [-1.37, 3.99, 20.99], [0.01, 1.61, 21.17], [-0.02, 3.23, 21.69], [2.54, 1.75, 22.86], [-2.59, 4.72, 23.06], [-0.3, 3.38, 23.39], [2.88, 1.56, 24.49], [1.5, 0.81, 25.39], [4.3, 0.73, 25.04], [2.84, 3.12, 25.39], [-0.18, 3.32, 25.85], [-0.87, 2.11, 53.29], [-0.89, 3.73, 52.05], [0.49, 1.32, 51.99], [4.7, 0.51, 50.73], [1.89, 0.52, 50.78], [-0.9, 3.74, 49.46], [0.51, 1.31, 49.43], [-0.9, 2.12, 48.1], [-2.29, 4.53, 48.1], [4.68, 0.51, 46.74], [1.89, 0.51, 46.74], [-0.9, 3.73, 45.43], [0.5, 1.31, 45.43], [4.68, 0.51, 44.11], [1.89, 0.51, 44.11], [-0.9, 2.12, 42.75], [-2.29, 4.54, 42.75], [-0.9, 3.73, 41.39], [0.5, 1.31, 41.39], [4.68, 0.51, 40.08], [1.9, 0.51, 40.08], [-0.89, 3.73, 38.77], [0.5, 1.31, 38.77], [-0.89, 2.12, 37.41], [-2.29, 4.53, 37.41], [4.68, 0.51, 36.05], [1.89, 0.51, 36.05], [-0.9, 3.73, 34.74], [0.5, 1.31, 34.74], [4.68, 0.51, 33.43], [1.89, 0.51, 33.43], [-0.89, 2.12, 32.07], [-2.29, 4.54, 32.06], [-0.89, 3.73, 30.73], [0.5, 1.32, 30.71], [4.69, 0.5, 29.41], [1.9, 0.5, 29.43], [-0.94, 3.75, 28.15], [0.49, 1.34, 28.09], [5.51, 0.03, 26.59], [0.53, 4.52, 53.29], [3.3, 1.31, 52.05], [1.89, 3.74, 51.99], [0.51, 2.92, 50.73], [3.28, 2.93, 50.78], [3.28, 1.32, 49.46], [1.9, 3.73, 49.43], [0.5, 4.54, 48.1], [1.9, 2.12, 48.1], [0.5, 2.92, 46.74], [3.29, 2.92, 46.74], [3.29, 1.31, 45.43], [1.89, 3.73, 45.43], [0.5, 2.92, 44.11], [3.29, 2.92, 44.11], [0.5, 4.54, 42.75], [1.89, 2.12, 42.75], [3.29, 1.31, 41.39], [1.89, 3.73, 41.39], [0.5, 2.93, 40.08], [3.29, 2.93, 40.08], [3.29, 1.31, 38.77], [1.89, 3.73, 38.77], [0.5, 4.53, 37.41], [1.9, 2.12, 37.41], [0.5, 2.92, 36.05], [3.29, 2.92, 36.05], [3.29, 1.31, 34.74], [1.89, 3.73, 34.74], [0.5, 2.92, 33.43], [3.29, 2.92, 33.43], [0.5, 4.53, 32.06], [1.89, 2.12, 32.06], [3.3, 1.31, 30.74], [1.89, 3.73, 30.71], [0.48, 2.93, 29.38], [3.3, 2.92, 29.43], [3.35, 1.27, 28.2], [1.87, 3.72, 28.09], [2.11, 2.0, 26.98]], "relaxed_positions_A": [[5.48, 0.01, 7.19], [4.23, 2.18, 7.62], [1.51, 2.73, 7.82], [2.42, 0.12, 7.44], [2.74, 1.61, 8.21], [-2.6, 4.67, 9.47], [-0.16, 3.41, 9.61], [2.88, 1.29, 9.88], [5.57, 0.0, 11.15], [1.4, 3.99, 11.68], [-1.42, 4.08, 11.82], [-0.07, 1.63, 11.65], [2.79, 1.61, 12.29], [0.0, 3.22, 13.71], [1.4, 0.81, 14.31], [4.18, 0.81, 14.31], [2.79, 3.22, 14.31], [2.79, 4.83, 14.89], [0.0, 3.22, 16.12], [2.79, 1.61, 16.36], [2.79, 4.83, 16.59], [0.0, 3.22, 17.82], [4.18, 2.42, 18.4], [1.4, 2.42, 18.4], [2.79, 0.0, 18.4], [2.79, 4.83, 19.0], [2.79, 1.61, 20.42], [1.41, 4.03, 21.11], [-1.35, 3.99, 20.94], [0.03, 1.59, 21.11], [0.0, 3.22, 21.64], [2.57, 1.73, 22.82], [-2.56, 4.7, 23.06], [-0.25, 3.36, 23.33], [2.94, 1.52, 24.46], [1.56, 0.77, 25.34], [4.37, 0.69, 25.0], [2.9, 3.09, 25.34], [-0.15, 3.31, 25.87], [-0.92, 2.14, 53.21], [-0.93, 3.76, 51.97], [0.45, 1.35, 51.91], [4.65, 0.54, 50.65], [1.84, 0.55, 50.7], [-0.95, 3.76, 49.38], [0.46, 1.34, 49.35], [-0.94, 2.15, 48.02], [-2.33, 4.56, 48.02], [4.64, 0.54, 46.66], [1.85, 0.54, 46.66], [-0.94, 3.76, 45.35], [0.45, 1.34, 45.35], [4.64, 0.54, 44.04], [1.85, 0.54, 44.04], [-0.94, 2.15, 42.68], [-2.34, 4.56, 42.68], [-0.94, 3.76, 41.31], [0.45, 1.34, 41.31], [4.64, 0.54, 40.0], [1.85, 0.54, 40.0], [-0.94, 3.76, 38.69], [0.45, 1.34, 38.69], [-0.94, 2.15, 37.33], [-2.34, 4.56, 37.33], [4.64, 0.54, 35.97], [1.85, 0.54, 35.97], [-0.94, 3.76, 34.66], [0.45, 1.34, 34.66], [4.64, 0.54, 33.35], [1.85, 0.54, 33.35], [-0.94, 2.15, 31.98], [-2.34, 4.57, 31.98], [-0.95, 3.76, 30.65], [0.45, 1.35, 30.64], [4.64, 0.53, 29.33], [1.85, 0.54, 29.35], [-1.01, 3.8, 28.07], [0.45, 1.38, 28.01], [5.61, -0.02, 26.59], [0.48, 4.55, 53.21], [3.25, 1.34, 51.97], [1.84, 3.76, 51.91], [0.46, 2.95, 50.65], [3.24, 2.96, 50.7], [3.24, 1.35, 49.38], [1.86, 3.76, 49.35], [0.45, 4.57, 48.02], [1.85, 2.15, 48.02], [0.45, 2.95, 46.66], [3.24, 2.95, 46.66], [3.24, 1.34, 45.35], [1.85, 3.76, 45.35], [0.45, 2.95, 44.04], [3.24, 2.95, 44.04], [0.45, 4.56, 42.68], [1.85, 2.15, 42.68], [3.24, 1.34, 41.31], [1.85, 3.76, 41.31], [0.45, 2.96, 40.0], [3.24, 2.96, 40.0], [3.24, 1.34, 38.69], [1.85, 3.76, 38.69], [0.45, 4.56, 37.33], [1.85, 2.15, 37.33], [0.45, 2.95, 35.97], [3.24, 2.95, 35.97], [3.24, 1.34, 34.66], [1.85, 3.76, 34.66], [0.45, 2.95, 33.35], [3.24, 2.95, 33.35], [0.45, 4.56, 31.98], [1.85, 2.15, 31.98], [3.25, 1.34, 30.66], [1.84, 3.76, 30.64], [0.43, 2.97, 29.3], [3.24, 2.95, 29.35], [3.3, 1.31, 28.13], [1.82, 3.74, 28.01], [2.07, 2.02, 26.92]], "largest_force_eV_per_A": 0.034}, "notes_on_the_results": {"warnings": ["The slab of Sr₃V₂O₈ carries a field, by which its levels are put 0.18 eV lower at the interface than in its middle. The values are less sure for that.", "In the slab of MgMoN₂, the elements' potentials have shifted from the bulk's by amounts that differ by 0.39 eV, and their mean places its edges.", "Alone, the slab of MgMoN₂ has states deep in its gap, as a face that isn't fully reconstructed does. Its bare levels, the dipole and the work may therefore be far from a real surface's, and so may the line-up where the crystals hardly bond.", "In r²SCAN's narrower gaps the two crystals' bands overlap, so charge that passes between them may make the offsets too small.", "Alone, the slab of MgMoN₂ has rearranged, moving an atom of Mg by 1.6 Å. Its bare levels are that slab's, and the work is measured against it."]}, "run_times": ["structure search with the learned potential PET-MAD and D3 (119 atoms): 247 s on 16 vCPUs (Intel Xeon).", "r²SCAN+rVV10 potentials and edges of a bulk crystal in our DFT code, 2 runs (8 to 13 atoms): 4 to 11 s each on 16 vCPUs (AMD EPYC).", "HSE06 band edges of a bulk crystal in our DFT code, 2 runs (8 to 13 atoms): 5 to 22 s each on 16 vCPUs (AMD EPYC).", "r²SCAN+rVV10 relaxation of a slab in our DFT code, 3 runs (39 to 119 atoms): 53 to 527 s each on 16 vCPUs (AMD EPYC, Intel Xeon).", "r²SCAN+rVV10 single point of a slab in our DFT code (119 atoms): 3,463 s on 16 vCPUs (Intel Xeon).", "r²SCAN+rVV10 single point of a slab in our DFT code, 2 runs (39 to 80 atoms): 108 to 143 s each on 16 vCPUs (Intel Xeon)."]}